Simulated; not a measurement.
{"formula": "K6EuI8", "space_group": "Fm-3m", "property": "magnetic ground state among collinear orders", "method": {"name": "r²SCAN+rVV10", "program": "dft", "known_error": "On compounds whose moments are Eu's in our tests, it told rightly whether a magnet has a net moment or is an antiferromagnet in 40 of 65, gave a net moment to 25 of the 51 antiferromagnets, and gave moments to all 6 that have no magnetic order. Its competing phases and elements may have used any of our builds. Put on one zero, their energies agreed within 0.13 meV per atom in nine of ten, but about one magnetic run in fifty ended in another state."}, "notes": ["The moments are spins alone, and a site's is that within a sphere whose radius is about 0.4 of its atom's shortest bond.", "The values with spin–orbit coupling rest on a further run, with no atom moved and the spins started along c. All the others leave it out.", "r²SCAN can make the volume of a compound of divalent Eu 5% too small.", "r²SCAN puts europium's filled 4f states too high, so the real gap may be much wider than r²SCAN's.", "With spin–orbit coupling a gap in r²SCAN+rVV10 is usually too narrow, so it needn't be nearer the real one than the gap without."], "caution": "Some of these results are doubtful; see the notes after them.", "values": {"magnetic_order": "ferromagnetic", "kind_of_order_is_decided_in_this_method": false, "net_moment_μB_per_formula_unit": 7.0, "magnetisation_T": 0.12, "site_moments_μB": {"Eu": 6.94}, "with_spin_orbit": {"sizes_of_spin_moments_μB": {"Eu": 6.92}, "net_spin_moment_μB_per_formula_unit": 6.98}, "without_it_on_the_same_k_points": {"sizes_of_spin_moments_μB": {"Eu": 6.94}, "net_spin_moment_μB_per_formula_unit": 7.0}}, "structure": {"cell": {"a": 13.953}, "sites": [["K", "24d", 0, 0.25, 0.25], ["Eu", "4a", 0, 0, 0], ["I", "8c", 0.25, 0.25, 0.25], ["I", "24e", 0.2338, 0, 0]], "relaxed_in": "r²SCAN+rVV10", "starting_structure": "a guess, made by putting other elements into another crystal's structure, and relaxing or resizing it with learned potentials"}, "ground_state": {"method": "r²SCAN+rVV10", "program": "dft", "energy_above_hull_meV_per_atom": 8}, "notes_on_the_results": {"notes": ["The magnetic order is undecided, since the lowest states are too close to rank with confidence. One of them has opposed spins and no net moment, and the values are for another. The spins lie 9.9 Å or more apart and hardly couple, so they would be paramagnetic at all but the lowest temperatures.", "This is the lowest state found from three collinear starts. With the full k-points, and relaxed only where that promised a gain, the best other state, in which the share of Eu–Eu pairs that are opposed is 2/3 at 9.87 Å, lies within 0.1 meV per Eu of it."]}}